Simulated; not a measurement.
{"formula": "Sc3AgGa5", "space_group": "P-62m", "property": "Bader charges", "method": {"name": "r²SCAN, with Bader's analysis of the density", "program": "our DFT code", "known_error": "In our tests on over 100 crystals, our DFT code's and VASP's mean charges of an element differed by 0.01 e in the median, and by about 0.3 e at most, in perchlorates, where our DFT code's match a calculation with all the electrons."}, "notes": ["Sites are numbered by element in the order of the structure's list, and are given only where an element's atoms differ by 0.05 e or more.", "A Bader charge is not an oxidation state: in a salt it's usually smaller, and in an alloy it also counts how the atoms share the space.", "Our own script averages the atoms' charges, and gives any maximum of the density on a bond between two like atoms of a non-metal or metalloid to those atoms.", "Electrons between the atoms, as in an electride, count as an atom's unless the density has a maximum there."], "structure": {"cell": {"a": 6.668, "c": 4.158}, "sites": [["Sc", "3f", 0.4294, 0, 0], ["Ag", "1a", 0, 0, 0], ["Ga", "2d", "1/3", "2/3", 0.5], ["Ga", "3g", 0.748, 0, 0.5]], "relaxed_in": "r²SCAN", "starting_structure": "a guess, made by putting other elements into another crystal's structure, and relaxing or resizing it with learned potentials"}, "values": {"mean_charges_e": {"Sc": 1.48, "Ag": -0.95, "Ga": -0.7}, "charges_of_unlike_sites_e": {"Ga1": -1.2, "Ga2": -0.37}, "mean_basin_volumes_Å3": {"Sc": 12.1, "Ag": 21.5, "Ga": 20.4}}, "ground_state": {"method": "r²SCAN", "program": "our DFT code", "energy_above_hull_meV_per_atom": 0, "magnetic_order": "none"}, "run_times": {"this_property": ["Our DFT code, r²SCAN single point with Bader charges (9 atoms, 768 k-points): 29 s on 4 vCPUs (AMD EPYC)."]}}